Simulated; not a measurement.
{"series": "Ordered monolayers: R–SH → RS* + ½ H₂; bare Ni(111); 3.85 molecules per nm²", "what_changes": "the tail", "about": "These values are gathered from the members' own records, and the series may have further members that aren't given here. A pair of members is compared in the methods that have both. The methods disagree on it if two put it in opposite orders, each by more than any stated margin, and it's otherwise too close to tell if one is within that margin. Signs are counted likewise. A percentage is null where the mean size is within the margin. Agreement between methods doesn't show that they're right.", "quantities": [{"quantity": "the energy of the equation, per molecule, in eV", "methods_and_checks": ["Plane-wave PAW DFT in VASP 6.6.1, at 0 K with no vibrations. rev-vdW-DF2 relaxed the structures, and r²SCAN+rVV10, optB88-vdW and BEEF-vdW are single points on those. These calculations missed our marks against measured monolayers, as their changes of work function are off by 69 to 87%, mostly too negative, and their energies are unchecked. A second, harder search of 55 random layers found a packing over 0.1 eV lower for 3 of them, by up to 0.3 eV (16%). It moved their changes of work function, which depend strongly on the packing, by about 0.14 eV (12%) on average, and by up to 1.6 eV."], "members": [{"member": "R = ethyl", "rev-vdW-DF2": -1.76, "r²SCAN+rVV10": -1.91, "optB88-vdW": -1.73, "BEEF-vdW": -1.25}, {"member": "R = butyl", "rev-vdW-DF2": -1.93, "r²SCAN+rVV10": -2.08, "optB88-vdW": -1.97, "BEEF-vdW": -1.37}, {"member": "R = pentafluorophenyl", "rev-vdW-DF2": -1.86, "r²SCAN+rVV10": -2.18, "optB88-vdW": -1.98, "BEEF-vdW": -1.47}, {"member": "R = phenyl", "note": "A ring has leant over, and binds the metal through its own carbons, so its values are unlike an upright layer's, which in BEEF-vdW is often the lower.", "rev-vdW-DF2": -2.0, "r²SCAN+rVV10": -2.22, "optB88-vdW": -1.95, "BEEF-vdW": -1.17}, {"member": "R = octyl", "rev-vdW-DF2": -2.27, "r²SCAN+rVV10": -2.44, "optB88-vdW": -2.49, "BEEF-vdW": -1.56}, {"member": "R = 11-aminoundecyl", "rev-vdW-DF2": -2.6, "r²SCAN+rVV10": -2.75, "optB88-vdW": -2.91, "BEEF-vdW": -1.95}, {"member": "R = 11-hydroxyundecyl", "rev-vdW-DF2": -2.61, "r²SCAN+rVV10": -2.82, "optB88-vdW": -2.96, "BEEF-vdW": -1.73}, {"member": "R = undec-10-enyl", "rev-vdW-DF2": -2.47, "r²SCAN+rVV10": -2.67, "optB88-vdW": -2.78, "BEEF-vdW": -1.65}, {"member": "R = undecyl", "rev-vdW-DF2": -2.51, "r²SCAN+rVV10": -2.64, "optB88-vdW": -2.79, "BEEF-vdW": -1.9}, {"member": "R = 12,12,12-trifluorododecyl", "rev-vdW-DF2": -2.6, "r²SCAN+rVV10": -2.84, "optB88-vdW": -3.0, "BEEF-vdW": -1.71}, {"member": "R = biphenyl-4-yl", "rev-vdW-DF2": -2.32, "r²SCAN+rVV10": -2.5, "optB88-vdW": -2.52, "BEEF-vdW": -1.67}, {"member": "R = dodecyl", "rev-vdW-DF2": -2.6, "r²SCAN+rVV10": -2.75, "optB88-vdW": -2.92, "BEEF-vdW": -1.94}, {"member": "R = octadecyl", "rev-vdW-DF2": -3.1, "r²SCAN+rVV10": -3.22, "optB88-vdW": -3.62, "BEEF-vdW": -2.3}], "agreement": {"margin": 0.1, "all methods": {"on_each_member's_sign": {"agree": 13, "disagree": 0}, "on_each_pair's_order": {"agree": 52, "disagree": 4, "too_close_to_tell": 22}}, "r²SCAN+rVV10 against rev-vdW-DF2": {"on_each_member's_sign": {"agree": 13, "disagree": 0}, "on_each_pair's_order": {"agree": 60, "disagree": 0, "too_close_to_tell": 18}, "mean_difference": -0.184, "mean_absolute_difference_as_percent_of_the_mean_size": 7.8, "mean_absolute_difference_in_changes_between_members_as_percent_of_their_mean_size": 13.7}, "optB88-vdW against rev-vdW-DF2": {"on_each_member's_sign": {"agree": 13, "disagree": 0}, "on_each_pair's_order": {"agree": 62, "disagree": 0, "too_close_to_tell": 16}, "mean_difference": -0.23, "mean_absolute_difference_as_percent_of_the_mean_size": 10.3, "mean_absolute_difference_in_changes_between_members_as_percent_of_their_mean_size": 45.1}, "BEEF-vdW against rev-vdW-DF2": {"on_each_member's_sign": {"agree": 13, "disagree": 0}, "on_each_pair's_order": {"agree": 54, "disagree": 1, "too_close_to_tell": 23}, "mean_difference": 0.689, "mean_absolute_difference_as_percent_of_the_mean_size": 29.3, "mean_absolute_difference_in_changes_between_members_as_percent_of_their_mean_size": 40.4}}}, {"quantity": "the change of work function, in eV", "methods_and_checks": ["Plane-wave PAW DFT in VASP 6.6.1, at 0 K with no vibrations. rev-vdW-DF2 relaxed the structures, and r²SCAN+rVV10, optB88-vdW and BEEF-vdW are single points on those. These calculations missed our marks against measured monolayers, as their changes of work function are off by 69 to 87%, mostly too negative, and their energies are unchecked. A second, harder search of 55 random layers found a packing over 0.1 eV lower for 3 of them, by up to 0.3 eV (16%). It moved their changes of work function, which depend strongly on the packing, by about 0.14 eV (12%) on average, and by up to 1.6 eV."], "members": [{"member": "R = ethyl", "rev-vdW-DF2": -1.95, "r²SCAN+rVV10": -1.91, "optB88-vdW": -1.91, "BEEF-vdW": -1.75}, {"member": "R = butyl", "rev-vdW-DF2": -1.91, "r²SCAN+rVV10": -1.86, "optB88-vdW": -1.88, "BEEF-vdW": -1.74}, {"member": "R = pentafluorophenyl", "rev-vdW-DF2": -0.09, "r²SCAN+rVV10": 0.03, "optB88-vdW": -0.02, "BEEF-vdW": 0.16}, {"member": "R = phenyl", "note": "A ring has leant over, and binds the metal through its own carbons, so its values are unlike an upright layer's, which in BEEF-vdW is often the lower.", "rev-vdW-DF2": -1.71, "r²SCAN+rVV10": -1.58, "optB88-vdW": -1.66, "BEEF-vdW": -1.52}, {"member": "R = octyl", "rev-vdW-DF2": -1.37, "r²SCAN+rVV10": -1.28, "optB88-vdW": -1.33, "BEEF-vdW": -1.19}, {"member": "R = 11-aminoundecyl", "rev-vdW-DF2": -2.41, "r²SCAN+rVV10": -2.34, "optB88-vdW": -2.37, "BEEF-vdW": -2.22}, {"member": "R = 11-hydroxyundecyl", "rev-vdW-DF2": -1.54, "r²SCAN+rVV10": -1.44, "optB88-vdW": -1.51, "BEEF-vdW": -1.35}, {"member": "R = undec-10-enyl", "rev-vdW-DF2": -1.11, "r²SCAN+rVV10": -1.02, "optB88-vdW": -1.07, "BEEF-vdW": -0.93}, {"member": "R = undecyl", "rev-vdW-DF2": -1.87, "r²SCAN+rVV10": -1.81, "optB88-vdW": -1.83, "BEEF-vdW": -1.7}, {"member": "R = 12,12,12-trifluorododecyl", "rev-vdW-DF2": -0.01, "r²SCAN+rVV10": 0.11, "optB88-vdW": 0.03, "BEEF-vdW": 0.17}, {"member": "R = biphenyl-4-yl", "rev-vdW-DF2": -1.49, "r²SCAN+rVV10": -1.38, "optB88-vdW": -1.45, "BEEF-vdW": -1.29}, {"member": "R = dodecyl", "rev-vdW-DF2": -1.93, "r²SCAN+rVV10": -1.89, "optB88-vdW": -1.89, "BEEF-vdW": -1.76}, {"member": "R = octadecyl", "rev-vdW-DF2": -1.82, "r²SCAN+rVV10": -1.76, "optB88-vdW": -1.79, "BEEF-vdW": -1.66}], "agreement": {"margin": 0.3, "all methods": {"on_each_member's_sign": {"agree": 11, "disagree": 0, "too_close_to_tell": 2}, "on_each_pair's_order": {"agree": 54, "disagree": 0, "too_close_to_tell": 24}}, "r²SCAN+rVV10 against rev-vdW-DF2": {"on_each_member's_sign": {"agree": 11, "disagree": 0, "too_close_to_tell": 2}, "on_each_pair's_order": {"agree": 54, "disagree": 0, "too_close_to_tell": 24}, "mean_difference": 0.0831, "mean_absolute_difference_as_percent_of_the_mean_size": 5.6, "mean_absolute_difference_in_changes_between_members_as_percent_of_their_mean_size": 5.0}, "optB88-vdW against rev-vdW-DF2": {"on_each_member's_sign": {"agree": 11, "disagree": 0, "too_close_to_tell": 2}, "on_each_pair's_order": {"agree": 55, "disagree": 0, "too_close_to_tell": 23}, "mean_difference": 0.0408, "mean_absolute_difference_as_percent_of_the_mean_size": 2.8, "mean_absolute_difference_in_changes_between_members_as_percent_of_their_mean_size": 1.3}, "BEEF-vdW against rev-vdW-DF2": {"on_each_member's_sign": {"agree": 11, "disagree": 0, "too_close_to_tell": 2}, "on_each_pair's_order": {"agree": 55, "disagree": 0, "too_close_to_tell": 23}, "mean_difference": 0.187, "mean_absolute_difference_as_percent_of_the_mean_size": 12.6, "mean_absolute_difference_in_changes_between_members_as_percent_of_their_mean_size": 3.0}}}]}